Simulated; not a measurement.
{"series": "Ordered monolayers: R–SO₃H → RSO₃* + H*; bare rutile GeO₂(110); 4.20 molecules per nm²", "what_changes": "the tail", "about": "These values are gathered from the members' own records, and the series may have further members that aren't given here. A pair of members is compared in the methods that have both. The methods disagree on it if two put it in opposite orders, each by more than any stated margin, and it's otherwise too close to tell if one is within that margin. Signs are counted likewise. A percentage is null where the mean size is within the margin. Agreement between methods doesn't show that they're right.", "quantities": [{"quantity": "the energy of the equation, per molecule, in eV", "methods_and_checks": ["Plane-wave PAW DFT in VASP 6.6.1, at 0 K with no vibrations. rev-vdW-DF2 relaxed the structures, and r²SCAN+rVV10, optB88-vdW and BEEF-vdW are single points on those. These calculations missed our marks against measured monolayers, as their changes of work function are off by 69 to 87%, mostly too negative, and their energies are unchecked. A second, harder search of 55 random layers found a packing over 0.1 eV lower for 3 of them, by up to 0.3 eV (16%). It moved their changes of work function, which depend strongly on the packing, by about 0.14 eV (12%) on average, and by up to 1.6 eV."], "members": [{"member": "R = phenyl", "note": "This layer is overcrowded: in rev-vdW-DF2 that of 3.74 per nm², at -2.25 eV a molecule, is lower even per area. Not every molecule has a bond to the face, going by distances. Protons moved as it relaxed. In each cell the molecules have given 2 to the face, where by the equation they give 3. The values are of the relaxed structure.", "rev-vdW-DF2": -1.96, "r²SCAN+rVV10": -2.29, "optB88-vdW": -2.23, "BEEF-vdW": -1.38}, {"member": "R = octyl", "note": "Not every molecule has a bond to the face, going by distances.", "rev-vdW-DF2": -2.38, "r²SCAN+rVV10": -2.71, "optB88-vdW": -2.77, "BEEF-vdW": -1.71}, {"member": "R = dodecyl", "note": "Not every molecule has a bond to the face, going by distances. Protons moved as it relaxed. In each cell the molecules have given 2 to the face, where by the equation they give 3. The values are of the relaxed structure.", "rev-vdW-DF2": -2.75, "r²SCAN+rVV10": -3.06, "optB88-vdW": -3.27, "BEEF-vdW": -2.17}, {"member": "R = octadecyl", "note": "Not every molecule has a bond to the face, going by distances. Protons moved as it relaxed. In each cell the molecules have given 2 to the face, where by the equation they give 3. The values are of the relaxed structure.", "rev-vdW-DF2": -3.25, "r²SCAN+rVV10": -3.56, "optB88-vdW": -4.0, "BEEF-vdW": -2.55}], "agreement": {"margin": 0.1, "all methods": {"on_each_member's_sign": {"agree": 4, "disagree": 0}, "on_each_pair's_order": {"agree": 6, "disagree": 0}}, "r²SCAN+rVV10 against rev-vdW-DF2": {"on_each_member's_sign": {"agree": 4, "disagree": 0}, "on_each_pair's_order": {"agree": 6, "disagree": 0}, "mean_difference": -0.32, "mean_absolute_difference_as_percent_of_the_mean_size": 12.4, "mean_absolute_difference_in_changes_between_members_as_percent_of_their_mean_size": 1.9}, "optB88-vdW against rev-vdW-DF2": {"on_each_member's_sign": {"agree": 4, "disagree": 0}, "on_each_pair's_order": {"agree": 6, "disagree": 0}, "mean_difference": -0.483, "mean_absolute_difference_as_percent_of_the_mean_size": 18.7, "mean_absolute_difference_in_changes_between_members_as_percent_of_their_mean_size": 37.0}, "BEEF-vdW against rev-vdW-DF2": {"on_each_member's_sign": {"agree": 4, "disagree": 0}, "on_each_pair's_order": {"agree": 6, "disagree": 0}, "mean_difference": 0.633, "mean_absolute_difference_as_percent_of_the_mean_size": 24.5, "mean_absolute_difference_in_changes_between_members_as_percent_of_their_mean_size": 10.6}}}, {"quantity": "the change of work function, in eV", "methods_and_checks": ["Plane-wave PAW DFT in VASP 6.6.1, at 0 K with no vibrations. rev-vdW-DF2 relaxed the structures, and r²SCAN+rVV10, optB88-vdW and BEEF-vdW are single points on those. These calculations missed our marks against measured monolayers, as their changes of work function are off by 69 to 87%, mostly too negative, and their energies are unchecked. A second, harder search of 55 random layers found a packing over 0.1 eV lower for 3 of them, by up to 0.3 eV (16%). It moved their changes of work function, which depend strongly on the packing, by about 0.14 eV (12%) on average, and by up to 1.6 eV."], "members": [{"member": "R = phenyl", "note": "This layer is overcrowded: in rev-vdW-DF2 that of 3.74 per nm², at -2.25 eV a molecule, is lower even per area. Not every molecule has a bond to the face, going by distances. Protons moved as it relaxed. In each cell the molecules have given 2 to the face, where by the equation they give 3. The values are of the relaxed structure.", "rev-vdW-DF2": -2.6, "r²SCAN+rVV10": -2.65, "optB88-vdW": -2.6, "BEEF-vdW": -2.54}, {"member": "R = octyl", "note": "Not every molecule has a bond to the face, going by distances.", "rev-vdW-DF2": -1.71, "r²SCAN+rVV10": -1.73, "optB88-vdW": -1.7, "BEEF-vdW": -1.63}, {"member": "R = dodecyl", "note": "Not every molecule has a bond to the face, going by distances. Protons moved as it relaxed. In each cell the molecules have given 2 to the face, where by the equation they give 3. The values are of the relaxed structure.", "rev-vdW-DF2": -2.27, "r²SCAN+rVV10": -2.32, "optB88-vdW": -2.27, "BEEF-vdW": -2.21}, {"member": "R = octadecyl", "note": "Not every molecule has a bond to the face, going by distances. Protons moved as it relaxed. In each cell the molecules have given 2 to the face, where by the equation they give 3. The values are of the relaxed structure.", "rev-vdW-DF2": -2.21, "r²SCAN+rVV10": -2.26, "optB88-vdW": -2.22, "BEEF-vdW": -2.15}], "agreement": {"margin": 0.3, "all methods": {"on_each_member's_sign": {"agree": 4, "disagree": 0}, "on_each_pair's_order": {"agree": 5, "disagree": 0, "too_close_to_tell": 1}}, "r²SCAN+rVV10 against rev-vdW-DF2": {"on_each_member's_sign": {"agree": 4, "disagree": 0}, "on_each_pair's_order": {"agree": 5, "disagree": 0, "too_close_to_tell": 1}, "mean_difference": -0.0425, "mean_absolute_difference_as_percent_of_the_mean_size": 1.9, "mean_absolute_difference_in_changes_between_members_as_percent_of_their_mean_size": 3.3}, "optB88-vdW against rev-vdW-DF2": {"on_each_member's_sign": {"agree": 4, "disagree": 0}, "on_each_pair's_order": {"agree": 5, "disagree": 0, "too_close_to_tell": 1}, "mean_difference": 0.0, "mean_absolute_difference_as_percent_of_the_mean_size": 0.2, "mean_absolute_difference_in_changes_between_members_as_percent_of_their_mean_size": 2.2}, "BEEF-vdW against rev-vdW-DF2": {"on_each_member's_sign": {"agree": 4, "disagree": 0}, "on_each_pair's_order": {"agree": 5, "disagree": 0, "too_close_to_tell": 1}, "mean_difference": 0.065, "mean_absolute_difference_as_percent_of_the_mean_size": 3.0, "mean_absolute_difference_in_changes_between_members_as_percent_of_their_mean_size": 2.2}}}]}